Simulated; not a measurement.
{"material": "Fm-3m PbTe(100) on C2/c Y₂SiO₅(10-1)", "family": "junctions of semiconductors and insulators", "design": {"substrate": "Y2SiO5", "film": "PbTe", "fit": 1}, "method": "One abrupt interface between two stoichiometric slabs in vacuum, at 0 K, with the film strained to the substrate. Indices are on the axes of each space group's standard setting. Each crystal was relaxed beforehand in r²SCAN+rVV10 in VASP. The learned potential PET-MAD ranked its faces and endings, and with D3 chose the arrangement, and but for magnetic metals and some other magnets set the film's thinning and inner displacements and each slab's far face, which DFT holds as they are. r²SCAN+rVV10 in our DFT code (PAW, 480 eV, dipole correction) relaxed up to 6 Å on each side of the interface, and the same atoms of each slab alone, for up to three pairs of endings. The values are those of the pair with the highest work of separation less the cost of its two cuts, which is the potential's less what the bare slabs gain in DFT. Band edges are those of the unstrained bulk crystals in HSE06, plus any spin–orbit shift, lined up by the atoms' potentials in each slab's middle, and followed to the interface along any field there. The spin–orbit shifts of PbTe are HSE06's own, on that build. They're how far the whole zone's edges move, against the mean potential, when the coupling is turned on. The spin–orbit shifts of Y₂SiO₅ are from r²SCAN in VASP.", "check_against_measurements": {"summary": "The valence offsets were compared with published measurements on 103 pairs, whatever face was measured, and the conduction offsets on 40, many of them derived from measured gaps. They were 0.91 and 0.93 eV off (root mean square). Half of the valence offsets were within 0.38 eV, but 19 missed by over 1 eV, and the worst by 3.9 eV. Sorted afterwards, those with a face that is said to be made neutral by a partly filled plane, or with a warning of a field, did no better than predicting no change, and those with a gap of over 6 eV were about 1.2 eV off. The work and the dipole are unchecked. About a fifth of the library was added after this comparison: most of its magnets, ordered alloys and semimetals, every crystal of over 24 atoms, and those with Pr, Nd or a noble gas.", "properties": {"valence offset": {"bar": "missed, with a mean error in a change of 0.92 eV, against a bar of 0.35 and 1.76 for predicting no change", "least_change_taken_as_resolved": "0.95 eV"}, "conduction offset": {"bar": "missed, with a mean error in a change of 0.70 eV, against a bar of 0.35 and 1.42 for predicting no change", "least_change_taken_as_resolved": "0.95 eV"}}}, "known_limit": "Our DFT code often warns that a k-mesh, which is shifted off Γ, lacks the crystal's symmetry. For 107 bulk crystals with that warning, the HSE06 gaps were within 0.1 eV of VASP's. Its effect on the slabs is untested.", "warnings": ["Only those faces of Y₂SiO₅ that have small cells were tried, so it may have one of lower energy.", "Nothing tests how far the two crystals would react in time, or whether this interface could be grown. Other faces, endings or oxygen contents can give very different values."], "caution": "Some of these results are doubtful; see the notes after them.", "substrate": {"formula": "Y2SiO5", "space_group": "C2/c", "lattice_lengths_A": [14.412, 6.704, 10.377], "face": "(10-1)", "cells_in_the_ending": 1, "outer_planes_before_relaxing": "O₄, Y₂ at 0.4 Å, Si₂O₂ at 1.0 Å, Y₂O₂ at 1.7 Å", "on_the_relaxed_bare_face": "each element's outermost atom lies at a depth of 0.0 Å for O, 0.7 Å for Y and 0.8 Å for Si", "hse06_gap_eV": 6.56, "r2scan_rvv10_gap_without_spin_orbit_coupling_eV": 5.42, "spin_orbit_coupling_included": true, "bare_ionisation_energy_eV": 8.19, "bare_electron_affinity_eV": 1.63}, "film": {"formula": "PbTe", "space_group": "Fm-3m", "lattice_lengths_A": [6.508, 6.508, 6.508], "face": "(100)", "cells_in_the_ending": 1, "outer_planes_before_relaxing": "PbTe, PbTe at 3.3 Å", "on_the_relaxed_bare_face": "each element's outermost atom lies at a depth of 0.0 Å for Te and 0.2 Å for Pb", "note": "The lattice lengths are the unstrained crystal's, and the bare levels the strained film's.", "hse06_gap_eV": 0.2, "r2scan_rvv10_gap_without_spin_orbit_coupling_eV": 1.03, "spin_orbit_coupling_included": true, "bare_ionisation_energy_eV": 4.69, "bare_electron_affinity_eV": 4.49}, "fit": "4 cells of PbTe(100) on 1 of Y₂SiO₅(10-1), with [001] along [010], in 83.7 Å² and 184 atoms; the film is strained by +3.0% and −4.1% in the plane and +0.2% along its normal", "values": {"valence_offset_eV": 3.54, "conduction_offset_eV": -2.82, "work_of_separation_J_per_m2": 0.77, "shortest_distance_across_A": 2.49, "interface_dipole_eV": 0.04, "alignment": "straddling (type I), with the lower conduction edge in PbTe and the higher valence edge in PbTe"}, "standard_errors": {}, "definitions": {"valence_offset_eV": "The film's valence edge less the substrate's.", "conduction_offset_eV": "The film's conduction edge less the substrate's.", "work_of_separation_J_per_m2": "The energy to part the interface into two relaxed slabs, with the film still strained.", "shortest_distance_across_A": "The shortest distance between an atom of the substrate and one of the film.", "interface_dipole_eV": "How far joining raises the film's levels against the substrate's, from where a common vacuum level puts them."}, "search": ["the learned potential PET-MAD, with D3's dispersion, relaxed 32 placings of 2 pairs of endings, and has a work of separation of 0.81 J/m² for this one", "Y₂SiO₅ ends, before relaxing and in one cell of its face, in O₄, Y₂ at 0.4 Å, Si₂O₂ at 1.0 Å, Y₂O₂ at 1.7 Å", "PbTe ends, before relaxing and in one cell of its face, in PbTe, PbTe at 3.3 Å"], "other_endings": ["in the same DFT with Y₂SiO₅ ending in O₂, Y₂O₂ at 0.4 Å, Si₂O₂ at 1.2 Å, Y₂O₂ at 1.8 Å, which ranks 0.16 J/m² behind: valence offset +2.58 eV, conduction offset −3.77 eV, dipole +0.10 eV and work of separation 0.74 J/m², with a bare ionisation energy of 7.17 eV for Y₂SiO₅ and Pb–O nearest across (its joined cell's furthest atom, of Te, moved 1.19 Å)"], "bonding": "shortest distance across 2.49 Å (Pb–O, the film's atom first); contacts within 1.17 times their covalent radii and 0.7 Å of both atoms' shortest: Te–Y 4.8 per nm² at 3.05–3.30 Å", "structure": {"cell_A": [[6.704, 0.0, 0.0], [0.0, 12.488, 0.0], [0.0, 0.0, 56.0]], "symbols": "O O O O Y Y O O Si Si Y Y O O O O O O O O Y Y Si Si O O Y Y O O O O O O O O Y Y O O Si Si Y Y O O O O O O O O Y Y Si Si O O Y Y O O O O O O O O Y Y O O Si Si Y Y O O O O O O O O Y Y Si Si O O Y Y O O O O O O O O Y Y O O Si Si Y Y O O O O O O O O Y Y Si Si O O Y Y O O O O Pb Te Pb Te Pb Te Pb Te Pb Te Pb Te Pb Te Pb Te Pb Te Pb Te Pb Te Pb Te Pb Te Pb Te Pb Te Pb Te Pb Te Pb Te Pb Te Pb Te Pb Te Pb Te Pb Te Pb Te Pb Te Pb Te Pb Te Pb Te", "substrate_atoms": 128, "positions_from_the_learned_potential_A": [[1.58, 6.9, 7.46], [1.78, 0.65, 7.46], [0.39, 9.42, 7.3], [2.98, 3.18, 7.32], [1.71, 4.81, 8.02], [1.65, 11.05, 8.02], [3.74, 10.59, 8.26], [6.33, 4.35, 8.25], [0.77, 8.1, 8.16], [2.59, 1.86, 8.17], [5.97, 2.32, 8.97], [4.08, 8.55, 8.97], [1.82, 8.75, 9.29], [1.52, 2.51, 9.29], [3.91, 1.32, 9.01], [6.14, 7.56, 8.99], [6.33, 0.09, 9.66], [3.73, 6.33, 9.66], [1.38, 5.3, 10.24], [1.97, 11.54, 10.23], [4.23, 11.78, 10.06], [5.83, 5.54, 10.06], [2.75, 5.92, 10.9], [0.6, 12.17, 10.89], [5.97, 3.35, 10.85], [4.09, 9.59, 10.85], [1.71, 9.34, 11.43], [1.65, 3.1, 11.43], [3.37, 4.61, 11.63], [6.68, 10.86, 11.62], [2.44, 7.16, 11.86], [0.92, 0.92, 11.86], [4.31, 12.09, 12.38], [5.74, 5.85, 12.38], [3.34, 2.12, 12.67], [0.01, 8.36, 12.67], [4.99, 9.9, 12.86], [5.06, 3.65, 12.86], [0.65, 3.32, 13.34], [2.7, 9.57, 13.34], [3.96, 0.81, 13.41], [6.09, 7.05, 13.41], [2.5, 7.41, 14.08], [0.85, 1.17, 14.08], [5.29, 1.43, 14.15], [4.77, 7.67, 14.15], [0.44, 6.56, 14.56], [2.91, 0.32, 14.56], [2.91, 5.28, 14.76], [0.44, 11.52, 14.76], [4.77, 10.41, 15.16], [5.29, 4.16, 15.16], [0.85, 4.43, 15.23], [2.5, 10.67, 15.23], [6.09, 11.03, 15.9], [3.96, 4.79, 15.9], [2.7, 8.52, 15.97], [0.65, 2.27, 15.97], [5.06, 1.94, 16.45], [4.99, 8.19, 16.45], [0.01, 9.72, 16.65], [3.34, 3.47, 16.65], [5.72, 12.25, 16.9], [4.33, 6.0, 16.9], [0.98, 4.72, 17.48], [2.37, 10.96, 17.48], [6.7, 7.25, 17.73], [3.36, 1.0, 17.73], [1.64, 2.53, 17.93], [1.71, 8.78, 17.93], [4.0, 8.45, 18.41], [6.06, 2.2, 18.41], [0.61, 5.93, 18.48], [2.74, 12.18, 18.48], [5.86, 0.05, 19.15], [4.2, 6.29, 19.15], [1.94, 6.56, 19.22], [1.41, 0.31, 19.22], [3.79, 11.69, 19.62], [6.27, 5.44, 19.62], [6.27, 10.4, 19.82], [3.79, 4.16, 19.82], [1.41, 3.05, 20.23], [1.94, 9.29, 20.23], [4.2, 9.55, 20.3], [5.86, 3.31, 20.3], [2.74, 3.67, 20.97], [0.61, 9.91, 20.97], [6.06, 1.16, 21.04], [4.0, 7.4, 21.04], [1.71, 7.07, 21.52], [1.64, 0.82, 21.52], [3.37, 2.35, 21.7], [6.68, 8.59, 21.7], [2.38, 4.87, 21.99], [0.98, 11.12, 21.99], [4.27, 9.8, 22.56], [5.79, 3.55, 22.56], [3.28, 12.34, 22.87], [0.07, 6.09, 22.87], [4.98, 7.62, 22.95], [5.07, 1.37, 22.95], [0.71, 1.12, 23.54], [2.64, 7.36, 23.54], [4.0, 11.03, 23.54], [6.06, 4.79, 23.54], [2.38, 5.23, 24.25], [0.98, 11.47, 24.25], [5.38, 11.67, 24.14], [4.67, 5.43, 24.14], [0.27, 4.39, 24.84], [3.08, 10.63, 24.84], [2.82, 3.11, 24.87], [0.53, 9.36, 24.87], [4.81, 8.12, 25.16], [5.25, 1.88, 25.16], [0.82, 2.18, 25.46], [2.53, 8.42, 25.46], [6.12, 8.79, 25.92], [3.94, 2.54, 25.92], [2.89, 6.32, 26.21], [0.46, 0.08, 26.21], [4.98, 12.12, 26.34], [5.07, 5.88, 26.35], [0.09, 7.45, 26.57], [3.26, 1.2, 26.57], [5.56, 10.0, 26.83], [4.51, 3.75, 26.82], [1.68, 0.03, 48.53], [5.03, 0.03, 48.7], [5.05, 0.02, 45.57], [1.68, 0.02, 45.45], [1.68, 0.03, 42.18], [5.03, 0.03, 42.18], [5.03, 0.03, 38.92], [1.68, 0.03, 38.92], [1.68, 0.03, 35.66], [5.03, 0.03, 35.66], [5.28, 0.02, 32.5], [1.73, 0.04, 32.41], [1.53, 0.15, 28.42], [5.23, 0.02, 29.37], [1.68, 6.28, 48.53], [5.03, 6.27, 48.7], [5.05, 6.27, 45.57], [1.68, 6.27, 45.45], [1.68, 6.27, 42.18], [5.03, 6.27, 42.18], [5.03, 6.27, 38.92], [1.68, 6.27, 38.92], [1.68, 6.27, 35.66], [5.03, 6.27, 35.66], [5.2, 6.26, 32.5], [1.62, 6.28, 32.39], [1.79, 6.4, 28.41], [4.79, 6.26, 29.38], [5.03, 3.15, 48.53], [1.68, 3.15, 48.7], [1.7, 3.15, 45.57], [5.03, 3.14, 45.45], [5.03, 3.15, 42.18], [1.68, 3.15, 42.18], [1.68, 3.15, 38.92], [5.03, 3.15, 38.92], [5.03, 3.15, 35.66], [1.68, 3.15, 35.66], [1.61, 3.16, 32.45], [5.01, 3.13, 32.49], [4.8, 3.21, 29.23], [1.11, 3.26, 28.57], [5.03, 9.4, 48.53], [1.68, 9.39, 48.7], [1.7, 9.39, 45.57], [5.03, 9.39, 45.45], [5.03, 9.4, 42.18], [1.68, 9.4, 42.18], [1.68, 9.4, 38.92], [5.03, 9.4, 38.92], [5.03, 9.4, 35.66], [1.68, 9.4, 35.66], [1.83, 9.4, 32.43], [4.96, 9.38, 32.49], [5.25, 9.44, 29.23], [2.25, 9.5, 28.56]], "relaxed_positions_A": [[1.58, 6.9, 7.46], [1.78, 0.65, 7.46], [0.39, 9.42, 7.3], [2.98, 3.18, 7.32], [1.71, 4.81, 8.02], [1.65, 11.05, 8.02], [3.74, 10.59, 8.26], [6.33, 4.35, 8.25], [0.77, 8.1, 8.16], [2.59, 1.86, 8.17], [5.97, 2.32, 8.97], [4.08, 8.55, 8.97], [1.82, 8.75, 9.29], [1.52, 2.51, 9.29], [3.91, 1.32, 9.01], [6.14, 7.56, 8.99], [6.33, 0.09, 9.66], [3.73, 6.33, 9.66], [1.38, 5.3, 10.24], [1.97, 11.54, 10.23], [4.23, 11.78, 10.06], [5.83, 5.54, 10.06], [2.75, 5.92, 10.9], [0.6, 12.17, 10.89], [5.97, 3.35, 10.85], [4.09, 9.59, 10.85], [1.71, 9.34, 11.43], [1.65, 3.1, 11.43], [3.37, 4.61, 11.63], [6.68, 10.86, 11.62], [2.44, 7.16, 11.86], [0.92, 0.92, 11.86], [4.31, 12.09, 12.38], [5.74, 5.85, 12.38], [3.34, 2.12, 12.67], [0.01, 8.36, 12.67], [4.99, 9.9, 12.86], [5.06, 3.65, 12.86], [0.65, 3.32, 13.34], [2.7, 9.57, 13.34], [3.96, 0.81, 13.41], [6.09, 7.05, 13.41], [2.5, 7.41, 14.08], [0.85, 1.17, 14.08], [5.29, 1.43, 14.15], [4.77, 7.67, 14.15], [0.44, 6.56, 14.56], [2.91, 0.32, 14.56], [2.91, 5.28, 14.76], [0.44, 11.52, 14.76], [4.77, 10.41, 15.16], [5.29, 4.16, 15.16], [0.85, 4.43, 15.23], [2.5, 10.67, 15.23], [6.09, 11.03, 15.9], [3.96, 4.79, 15.9], [2.7, 8.52, 15.97], [0.65, 2.27, 15.97], [5.06, 1.94, 16.45], [4.99, 8.19, 16.45], [0.01, 9.72, 16.65], [3.34, 3.47, 16.65], [5.72, 12.25, 16.9], [4.33, 6.0, 16.9], [0.98, 4.72, 17.48], [2.37, 10.96, 17.48], [6.7, 7.25, 17.73], [3.36, 1.0, 17.73], [1.64, 2.53, 17.93], [1.71, 8.78, 17.93], [4.0, 8.45, 18.41], [6.06, 2.2, 18.41], [0.61, 5.93, 18.48], [2.74, 12.18, 18.48], [5.86, 0.05, 19.15], [4.2, 6.29, 19.15], [1.94, 6.56, 19.22], [1.41, 0.31, 19.22], [3.79, 11.69, 19.62], [6.27, 5.44, 19.62], [6.27, 10.4, 19.82], [3.79, 4.16, 19.82], [1.41, 3.05, 20.23], [1.94, 9.29, 20.23], [4.2, 9.55, 20.3], [5.86, 3.31, 20.3], [2.74, 3.67, 20.97], [0.61, 9.91, 20.97], [6.06, 1.16, 21.04], [4.0, 7.4, 21.04], [1.71, 7.07, 21.52], [1.64, 0.82, 21.52], [3.38, 2.34, 21.68], [6.68, 8.59, 21.68], [2.38, 4.88, 21.98], [0.97, 11.12, 21.98], [4.26, 9.8, 22.54], [5.79, 3.56, 22.54], [3.29, 12.35, 22.84], [0.06, 6.1, 22.84], [4.98, 7.63, 22.96], [5.08, 1.38, 22.96], [0.71, 1.12, 23.52], [2.64, 7.37, 23.52], [3.99, 11.04, 23.53], [6.06, 4.79, 23.53], [2.39, 5.24, 24.26], [0.97, 11.48, 24.26], [5.38, 11.68, 24.12], [4.68, 5.44, 24.12], [0.29, 4.39, 24.82], [3.06, 10.63, 24.82], [2.84, 3.12, 24.83], [0.5, 9.36, 24.84], [4.79, 8.14, 25.16], [5.26, 1.89, 25.16], [0.84, 2.17, 25.46], [2.51, 8.42, 25.46], [6.11, 8.8, 25.9], [3.95, 2.55, 25.9], [2.9, 6.33, 26.19], [0.45, 0.09, 26.19], [4.97, 12.13, 26.34], [5.08, 5.89, 26.35], [0.1, 7.46, 26.54], [3.25, 1.22, 26.53], [5.56, 10.02, 26.81], [4.5, 3.77, 26.81], [1.69, 0.06, 48.52], [5.04, 0.05, 48.7], [5.06, 0.05, 45.56], [1.69, 0.05, 45.45], [1.69, 0.05, 42.17], [5.04, 0.05, 42.17], [5.04, 0.05, 38.91], [1.69, 0.05, 38.91], [1.69, 0.05, 35.65], [5.04, 0.05, 35.65], [5.29, 0.05, 32.51], [1.73, 0.06, 32.35], [1.5, 0.19, 28.46], [5.18, 0.07, 29.36], [1.69, 6.3, 48.52], [5.04, 6.3, 48.7], [5.06, 6.29, 45.56], [1.69, 6.29, 45.45], [1.69, 6.3, 42.17], [5.04, 6.3, 42.17], [5.04, 6.3, 38.91], [1.69, 6.3, 38.91], [1.69, 6.3, 35.65], [5.04, 6.3, 35.65], [5.23, 6.29, 32.51], [1.65, 6.31, 32.33], [1.82, 6.43, 28.47], [4.84, 6.31, 29.36], [5.04, 3.18, 48.52], [1.69, 3.17, 48.7], [1.71, 3.17, 45.56], [5.04, 3.17, 45.45], [5.04, 3.18, 42.17], [1.69, 3.18, 42.17], [1.69, 3.18, 38.91], [5.04, 3.18, 38.91], [5.04, 3.18, 35.65], [1.69, 3.18, 35.65], [1.68, 3.18, 32.47], [4.99, 3.17, 32.48], [4.75, 3.25, 29.24], [1.09, 3.29, 28.55], [5.04, 9.42, 48.52], [1.69, 9.42, 48.7], [1.71, 9.41, 45.56], [5.04, 9.41, 45.45], [5.04, 9.42, 42.17], [1.69, 9.42, 42.17], [1.69, 9.42, 38.91], [5.04, 9.42, 38.91], [5.04, 9.42, 35.65], [1.69, 9.42, 35.65], [1.88, 9.43, 32.45], [5.01, 9.42, 32.48], [5.3, 9.49, 29.24], [2.26, 9.54, 28.55]], "largest_force_eV_per_A": 0.058}, "notes_on_the_results": {"warnings": ["Spin–orbit coupling may close or invert PbTe's gap, so its edges may be out by a few tenths of an eV.", "The comparison with measurements had no search of the whole zone, and took every spin–orbit shift from r²SCAN, so it doesn't test how the edges of PbTe are found here."]}, "run_times": ["structure search with the learned potential PET-MAD and D3 (184 atoms): 522 s on 16 vCPUs (AMD EPYC).", "r²SCAN+rVV10 potentials and edges of a bulk crystal in our DFT code, 2 runs (2 to 32 atoms): 8 to 22 s each on 16 vCPUs (Intel Xeon).", "HSE06 band edges of a bulk crystal in our DFT code (32 atoms): 7 s on 60 vCPUs (AMD EPYC).", "HSE06 band edges of a bulk crystal in our DFT code (2 atoms): 7 s on 16 vCPUs (AMD EPYC).", "r²SCAN+rVV10 relaxation of a slab in our DFT code, 5 runs (56 to 184 atoms): 36 to 1,157 s each on 16 vCPUs (AMD EPYC).", "r²SCAN+rVV10 single point of a slab in our DFT code, 5 runs (56 to 184 atoms): 58 to 264 s each on 16 vCPUs (AMD EPYC, Intel Xeon).", "HSE06 band edges of Y₂SiO₅, at listed points and over the zone, in our DFT code (32 atoms): 24 s on 16 vCPUs (Intel Xeon).", "HSE06 band edges of PbTe, at listed points and over the zone, in our DFT code (2 atoms): 8 s on 16 vCPUs (AMD EPYC).", "HSE06 band edges of PbTe over the zone, without and with spin–orbit coupling, each started from r²SCAN, in our DFT code (2 atoms): 23 s on 16 vCPUs (Intel Xeon)."]}